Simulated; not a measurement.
{"series": "Adsorption of NH on α-Al₂O₃(0001)", "what_changes": "how the surface is ended", "about": "These values are gathered from the members' own records, and the series may have further members that aren't given here. A pair of members is compared in the methods that have both. The methods disagree on it if two put it in opposite orders, each by more than any stated margin, and it's otherwise too close to tell if one is within that margin. Signs are counted likewise. A percentage is null where the mean size is within the margin. Agreement between methods doesn't show that they're right.", "quantities": [{"quantity": "adsorption energy, in eV", "methods_and_checks": ["Plane-wave PAW DFT, with one adsorbate in a periodic slab's cell. A learned potential proposed the poses, r²SCAN+rVV10 relaxed the best, and the other functionals took its lowest structure, which they relaxed again on metals and left as it was elsewhere, so another form may be lower in them. Each value is for the lowest structure found in which the adsorbate stays whole, counted from the clean slab and the free adsorbate, and is negative for binding. A member that reacted in every start, or in effect in its lowest structure, is missing. Reactions weren't searched for and no barrier was calculated, so a member with no remark on a lower product may be only metastable too. Members can also differ in their cell, as each one's coverage shows, and unlike surfaces in their slab's thickness and in how fully they're ended."], "members": [{"member": "bare α-Al₂O₃(0001)", "note": "0.7 per nm²; N bonded to the surface's Al at 1.86 Å, hydrogen-bonded; its class is unchecked against measurements", "r²SCAN+rVV10": -1.64, "rev-vdW-DF2": -1.91, "RPBE-D3": -1.67, "HSE06-D3": -1.6, "ωB97M-V": -1.68}, {"member": "fluorinated α-Al₂O₃(0001), with 15.3 bridging F per nm²", "note": "0.7 per nm²; no bond to the surface; the search also met a lower product of a reaction, at -0.28 eV in r²SCAN+rVV10; its class is unchecked against measurements", "r²SCAN+rVV10": -0.11, "rev-vdW-DF2": -0.09, "RPBE-D3": -0.11, "HSE06-D3": -0.11, "ωB97M-V": -0.1}, {"member": "hydroxylated α-Al₂O₃(0001), with 15.3 bridging OH per nm²", "note": "0.7 per nm²; N bonded to the surface's O at 1.53 Å, hydrogen-bonded; the search also met a lower product of a reaction, at -2.05 eV in r²SCAN+rVV10; its class is unchecked against measurements", "r²SCAN+rVV10": -0.49, "rev-vdW-DF2": -0.86, "RPBE-D3": -0.56, "HSE06-D3": -0.53, "ωB97M-V": -0.54}], "agreement": {"margin": 0.05, "all methods": {"on_each_member's_sign": {"agree": 3, "disagree": 0}, "on_each_pair's_order": {"agree": 3, "disagree": 0}}, "rev-vdW-DF2 against r²SCAN+rVV10": {"on_each_member's_sign": {"agree": 3, "disagree": 0}, "on_each_pair's_order": {"agree": 3, "disagree": 0}, "mean_difference": -0.207, "mean_absolute_difference_as_percent_of_the_mean_size": 29.5, "mean_absolute_difference_in_changes_between_members_as_percent_of_their_mean_size": 25.5}, "RPBE-D3 against r²SCAN+rVV10": {"on_each_member's_sign": {"agree": 3, "disagree": 0}, "on_each_pair's_order": {"agree": 3, "disagree": 0}, "mean_difference": -0.0333, "mean_absolute_difference_as_percent_of_the_mean_size": 4.5, "mean_absolute_difference_in_changes_between_members_as_percent_of_their_mean_size": 4.6}, "HSE06-D3 against r²SCAN+rVV10": {"on_each_member's_sign": {"agree": 3, "disagree": 0}, "on_each_pair's_order": {"agree": 3, "disagree": 0}, "mean_difference": 0.0, "mean_absolute_difference_as_percent_of_the_mean_size": 3.6, "mean_absolute_difference_in_changes_between_members_as_percent_of_their_mean_size": 5.2}, "ωB97M-V against r²SCAN+rVV10": {"on_each_member's_sign": {"agree": 3, "disagree": 0}, "on_each_pair's_order": {"agree": 3, "disagree": 0}, "mean_difference": -0.0267, "mean_absolute_difference_as_percent_of_the_mean_size": 4.5, "mean_absolute_difference_in_changes_between_members_as_percent_of_their_mean_size": 3.9}}}]}